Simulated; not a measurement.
{"reaction": "WO2Cl2 + SiH2 → WO2(SiH2Cl)Cl", "what": "Insertion in the gas: SiH2 inserts into the W–Cl bond.", "about": "One reaction of two uncharged molecules in the gas. The first is a precursor for atomic layer or chemical vapour deposition, a fragment of one or the product of its earlier exchanges, and the other a co-reactant, etchant, by-product or radical that it may meet. Such reactions run where doses overlap, and are only analogues of those on a surface. The reaction was listed by rule, so the same pair may react faster in another way, and its molecules may never have been made. Each is taken as a monomer, though some, such as BH3 and many of Al's, dimerise. Formulas show which atoms are joined, and no multiple bonds.", "method": {"program": "PySCF 2.15.1, in Gaussian basis sets with density fitting. Elements beyond Kr have scalar-relativistic core potentials, and lighter ones no relativity.", "search": "The learned potential OrbMol-v2 searched each molecule's shapes, conformers and spins. It sought the path from random guesses with the bonds half made, and by drawing the free molecules together, and followed each saddle down on both sides. Isomers of one complex are taken to interconvert freely.", "structures": "The lowest few forms of each molecule and the lowest path's saddles were relaxed in ωB97X-D3(BJ), in def2-TZVP with def2-SVP on C and H. So were that path's intermediates, and the reactants' complex and the deepest one where the potential binds them by over 34 kJ/mol, in one whole spin. That functional also gave the harmonic vibrations (by finite differences), the dipoles, the Mayer bond orders and the Hirshfeld charges, whose free atoms are spherical, spin-restricted Hartree–Fock ones.", "energies": "Single points on those structures in def2-TZVPD, with no counterpoise correction. ωB97M-V is the main method, and each molecule has the spin that is lowest in it. Open shells are unrestricted, and so is a singlet saddle, pair's complex or molecule with a partly filled d shell, where ωB97X-D3(BJ) finds that lower. Those states were tested for stability only in that functional, from which the others start. The d⁰ molecules of Cr, Ru and Os were tested too, unless a doubt says otherwise, but are taken as open shells only where all four functionals prefer that by 8 kJ/mol or more, since exact exchange favours it. Other singlet molecules are restricted and untested. r²SCAN has no exact exchange, and usually puts barriers too low. Spin–orbit coupling is left out, but for the levels of free O, OH and halogen atoms, which are from separate first-order PBE0 runs in our DFT code.", "CCSD(T)": "On restricted Hartree–Fock orbitals with a frozen core, in def2-TZVPP, plus MP2's change on going to def2-QZVPP. It isn't extrapolated to a complete basis. Transition metals' outer s and p shells, and the d shells of Ga to Br and In to I, are correlated in these valence bases with no counterpoise correction, which overbinds their saddles and complexes (by up to 26 kJ/mol, or 39%, in a few tests in MP2).", "thermal_terms": "Ideal gases at 1 bar, of rigid rotors with unscaled harmonic vibrations, each in one conformer. The entropy of modes under about 100 cm⁻¹ is damped by Grimme's formula. All the methods share these terms.", "rates": "Transition-state theory from the free reactants over each saddle, with Eckart's tunnelling. That is in series with their meeting, as hard spheres 5 Å across, and with the products' parting, by detailed balance with such a meeting (or for a single product, with its falling apart at kT/h). They're forward rates, in the limit of high pressure, with any complex in a steady state. An error of 10 kJ/mol changes one eightfold at 300 °C. The shared entropies' error can be tenfold too, and isn't in the spread."}, "known_errors": ["Against measurements on small molecules, ωB97M-V missed three of our five marks. Its reaction enthalpies are off by 7 kJ/mol on average (8%) in 27 cases with no transition metal, which passed, and by 20 (24%) in 14 with one, which missed. Its 16 rates of abstraction are off threefold on average, which passed. Its 12 other rates are off twentyfold, and their changes between like cases by 106%, which missed. The worst are its only two of transition metals: Ti(NMe2)4 with NH3 is ten million times too slow, for no known reason, and Fe(CO)4 with H2, which changes spin, 20,000 times too fast. Its 20 activation energies are off by 7 kJ/mol (42%), which missed. In that order CCSD(T), which lacks that Ti case, is off by 6%, 16%, elevenfold, eightfold and 21%. Four more cases have no calculated rate. Nearly all the rates are of silanes and germanes, and none is of Mo, W, Ru, Rh or Ir, nor of an exchange between centres, a silylation, an addition to an oxo or a transfer of O.", "In 47 random cases with a rate, most of them small, a separate search from other random starts gave one over ten times higher in 1 (2%), by 300,000 times, and over ten times lower in 2.", "DFT refines only the potential's lowest saddle for a stage, unless that fails. "], "molecules": {"WO2Cl2": {"spin": "singlet", "reacting_bonds": ["W–Cl 2.25 Å, order 1.09"], "charges_e": ["W +0.78"], "dipole_D": 1.84, "symmetry_number": 2}, "SiH2": {"spin": "singlet", "dipole_D": 0.27, "symmetry_number": 2}, "WO2(SiH2Cl)Cl": {"spin": "singlet", "reacting_bonds": ["W–Si 2.55 Å, order 0.90", "Si–Cl 2.06 Å, order 1.12"], "charges_e": ["W +0.67", "Si +0.25"], "dipole_D": 1.74, "symmetry_number": 1}}, "the_parted_bond_in_the_product": "W–Cl 3.61 Å, order 0.05", "reaction_enthalpy_at_298_K_kJ_mol": {"ωB97M-V": -194.1, "PW6B95-D3(BJ)": -202.0, "PBE0-D3(BJ)": -212.3, "r²SCAN-D4": -209.0, "CCSD(T)": -194.1, "range": "18.2 kJ/mol, 9% of their mean size", "signs": "agree"}, "of_which_zero_point_kJ_mol": 15.5, "reaction_entropy_at_298_K_J_mol_K": -140.2, "ωB97M-V_reaction_free_energy_at_1_bar_kJ_mol": {"100 °C": -141.0, "200 °C": -125.8, "300 °C": -110.6, "400 °C": -95.5}, "paths": [{"whole_spin": "singlet", "tries": 64, "path": "The lowest found. A lower one may exist.", "stages": [{"no_barrier": "On the potential the free reactants can fall together into the product with no barrier. ωB97X-D3(BJ) single points at 23 places on that approach, from +0 to -235 kJ/mol over those molecules in their lowest spins, show none over 4 kJ/mol, though one between two of them wouldn't show, and that functional and basis tend to bind more than ωB97M-V does."}]}], "rates": {"no_saddle": "The methods enter only by the reaction's free energy, so their agreement says nothing of the rate's error.", "°C": [100, 200, 300, 400], "log10_rate_constant_cm3_per_molecule_and_s": {"hard spheres": [-9.4, -9.3, -9.3, -9.2]}, "ωB97M-V_log10_chance_per_collision": [0.0, 0.0, 0.0, 0.0], "ωB97M-V_limited_at_300_°C_by": "the reactants' meeting, so this is only a ceiling, and the need to line up can make the real rate far lower"}, "doubts": ["A single product has to lose its energy in collisions, so at a reactor's low pressure the rate can be far lower, or the product may fall apart in another way."], "run_times": ["search over shapes, conformers and spins, with the learned potential OrbMol-v2, 3 runs (3 to 8 atoms): 13 to 19 s each on 4 vCPUs (Intel Xeon).", "ωB97X-D3(BJ) relaxations and vibrations, and single points in four functionals, in PySCF, 2 runs (5 to 8 atoms): 180 to 565 s each on 8 vCPUs (AMD EPYC).", "ωB97X-D3(BJ) relaxations and vibrations, and single points in four functionals, in PySCF (3 atoms): 13 s on 4 vCPUs (AMD EPYC).", "search for a reaction's path, with the learned potential OrbMol-v2 (8 atoms): 171 s on 16 vCPUs (AMD EPYC).", "ωB97X-D3(BJ) single points along a path, in PySCF (8 atoms): 143 s on 8 vCPUs (Intel Xeon).", "ωB97X-D3(BJ) relaxation of a complex, in PySCF (8 atoms): 431 s on 8 vCPUs (AMD EPYC).", "CCSD(T) in a triple-zeta basis, and MP2 in that and a quadruple-zeta one, in PySCF (5 atoms): 248 s on 8 vCPUs (AMD EPYC).", "CCSD(T) in a triple-zeta basis, and MP2 in that and a quadruple-zeta one, in PySCF (3 atoms): 7 s on 4 vCPUs (AMD EPYC).", "CCSD(T) in a triple-zeta basis, and MP2 in that and a quadruple-zeta one, in PySCF (8 atoms): 618 s on 16 vCPUs (AMD EPYC)."]}